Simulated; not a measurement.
{"material": "P3₂21 SiO₂(01-11) on C2/m MgV₂O₆(001)", "family": "junctions of semiconductors and insulators", "design": {"substrate": "MgV2O6", "film": "SiO2", "fit": 1}, "method": "One abrupt interface between two stoichiometric slabs in vacuum, at 0 K, with the film strained to the substrate. Indices are on the axes of each space group's standard setting. Each crystal was relaxed beforehand in r²SCAN+rVV10 in VASP. The learned potential PET-MAD ranked its faces and endings, and with D3 chose the arrangement, and but for magnetic metals and some other magnets set the film's thinning and inner displacements and each slab's far face, which DFT holds as they are. r²SCAN+rVV10 in our DFT code (PAW, 480 eV, dipole correction) relaxed up to 6 Å on each side of the interface, and the same atoms of each slab alone, for up to three pairs of endings. The values are those of the pair with the highest work of separation less the cost of its two cuts, which is the potential's less what the bare slabs gain in DFT. That pair's bare film is then compared, by its shape, with a table, made once beforehand, of the substrates that this library's calculations relaxed for the same cut of its face. Here the most like of them lies clearly above the lowest in a cell that tiles this one, of those with no more paired anions. So the film is also started from that lowest slab, strained to fit, and relaxed and run in the same way as the search's. It ends 0.52 J/m² lower, so the work of separation, the film's bare levels and the dipole are that film's. The field that carries the film's band edges to the interface in the joined cell is still fitted with the search's own film. Band edges are those of the unstrained bulk crystals in HSE06, plus any spin–orbit shift, lined up by the atoms' potentials in each slab's middle, and followed to the interface along any field there.", "check_against_measurements": {"summary": "The valence offsets were compared with published measurements on 103 pairs, whatever face was measured, and the conduction offsets on 40, many of them derived from measured gaps. They were 0.91 and 0.93 eV off (root mean square). Half of the valence offsets were within 0.38 eV, but 19 missed by over 1 eV, and the worst by 3.9 eV. Sorted afterwards, those with a face that is said to be made neutral by a partly filled plane, or with a warning of a field, did no better than predicting no change, and those with a gap of over 6 eV were about 1.2 eV off. The work and the dipole are unchecked. About a fifth of the library was added after this comparison: most of its magnets, ordered alloys and semimetals, every crystal of over 24 atoms, and those with Pr, Nd or a noble gas.", "properties": {"valence offset": {"bar": "missed, with a mean error in a change of 0.92 eV, against a bar of 0.35 and 1.76 for predicting no change", "least_change_taken_as_resolved": "0.95 eV"}, "conduction offset": {"bar": "missed, with a mean error in a change of 0.70 eV, against a bar of 0.35 and 1.42 for predicting no change", "least_change_taken_as_resolved": "0.95 eV"}}}, "known_limit": "Our DFT code often warns that a k-mesh, which is shifted off Γ, lacks the crystal's symmetry. For 107 bulk crystals with that warning, the HSE06 gaps were within 0.1 eV of VASP's. Its effect on the slabs is untested.", "warnings": ["Nothing tests how far the two crystals would react in time, or whether this interface could be grown. Other faces, endings or oxygen contents can give very different values."], "caution": "Some of these results are doubtful; see the notes after them.", "substrate": {"formula": "MgV2O6", "space_group": "C2/m", "lattice_lengths_A": [9.242, 3.469, 6.634], "face": "(001)", "cells_in_the_ending": 1, "outer_planes_before_relaxing": "O, V at 0.5 Å, O at 0.9 Å, O at 2.0 Å", "on_the_relaxed_bare_face": "each element's outermost atom lies at a depth of 0.0 Å for O, 0.6 Å for V and 2.8 Å for Mg", "hse06_gap_eV": 3.95, "r2scan_rvv10_gap_without_spin_orbit_coupling_eV": 2.85, "spin_orbit_coupling_included": false, "bare_ionisation_energy_eV": 8.02, "bare_electron_affinity_eV": 4.06}, "film": {"formula": "SiO2", "space_group": "P3_221", "lattice_lengths_A": [4.874, 4.874, 5.383], "face": "(01-11)", "cells_in_the_ending": 1, "outer_planes_before_relaxing": "O, SiO at 0.9 Å, SiO₂ at 1.3 Å, SiO at 1.7 Å", "on_the_relaxed_bare_face": "each element's outermost atom lies at a depth of 0.0 Å for O and 1.0 Å for Si", "note": "The lattice lengths are the unstrained crystal's, and the bare levels the strained film's.", "hse06_gap_eV": 7.86, "r2scan_rvv10_gap_without_spin_orbit_coupling_eV": 6.59, "spin_orbit_coupling_included": false, "bare_ionisation_energy_eV": 9.29, "bare_electron_affinity_eV": 1.43}, "fit": "2 cells of SiO₂(01-11) on 4 of MgV₂O₆(001), with [1-213] along [1-30], in 64.1 Å² and 216 atoms; the film is strained by +0.8% and −4.6% in the plane and +0.2% along its normal", "values": {"valence_offset_eV": -0.34, "conduction_offset_eV": 3.57, "work_of_separation_J_per_m2": 1.3, "shortest_distance_across_A": 1.62, "interface_dipole_eV": 0.93, "alignment": "straddling (type I), with the lower conduction edge in MgV₂O₆ and the higher valence edge in MgV₂O₆"}, "standard_errors": {"valence_offset_eV": 0.17, "conduction_offset_eV": 0.17, "interface_dipole_eV": 0.17}, "definitions": {"valence_offset_eV": "The film's valence edge less the substrate's.", "conduction_offset_eV": "The film's conduction edge less the substrate's.", "work_of_separation_J_per_m2": "The energy to part the interface into two relaxed slabs, with the film still strained.", "shortest_distance_across_A": "The shortest distance between an atom of the substrate and one of the film.", "interface_dipole_eV": "How far joining raises the film's levels against the substrate's, from where a common vacuum level puts them.", "standard_errors": "Rough allowances for tied endings, a field in a slab, charge in r²SCAN's bands or a semimetal's gap on the k-mesh. They aren't statistical, and leave out the method's own error."}, "search": ["the learned potential PET-MAD, with D3's dispersion, relaxed 32 placings, and has a work of separation of 1.75 J/m² for this one, against its own bare slabs", "MgV₂O₆ ends, before relaxing and in one cell of its face, in O, V at 0.5 Å, O at 0.9 Å, O at 2.0 Å", "SiO₂ ends, before relaxing and in one cell of its face, in O, SiO at 0.9 Å, SiO₂ at 1.3 Å, SiO at 1.7 Å", "SiO₂ is chiral, and the search may have laid it in either hand"], "other_endings": [], "bonding": "shortest distance across 1.62 Å (Si–O, the film's atom first); contacts within 1.17 times their covalent radii and 0.7 Å of both atoms' shortest: Si–O 3.1 per nm² at 1.62 Å, O–V 3.1 per nm² at 1.81–1.85 Å", "structure": {"cell_A": [[5.203, 4.621, 0.0], [-8.672, 4.621, 0.0], [0.0, 0.0, 51.2]], "symbols": "O V O O Mg O O V O O V O O Mg O O V O O V O O Mg O O V O O V O O Mg O O V O O V O O Mg O O V O O V O O Mg O O V O O V O O Mg O O V O O V O O Mg O O V O O V O O Mg O O V O O V O O Mg O O V O O V O O Mg O O V O O V O O Mg O O V O O Si O O Si O O Si O O Si O O Si O O Si O O Si O O Si O O Si O O Si O O Si O O Si O O Si O O Si O O Si O O Si O O Si O O Si O O Si O O Si O O Si O O Si O O Si O O Si O O Si O O Si O O Si O O Si O O Si O O Si O O Si O O Si O O Si O O Si O O Si O O Si O", "substrate_atoms": 108, "positions_from_the_learned_potential_A": [[-3.47, 5.67, 6.68], [-1.73, 5.91, 7.33], [-1.73, 7.46, 7.81], [-1.73, 4.99, 8.73], [-6.94, 3.94, 9.49], [-3.47, 7.42, 10.19], [-3.47, 4.98, 11.23], [-3.47, 6.6, 11.64], [-1.73, 6.85, 12.18], [-3.47, 8.28, 12.93], [-6.94, 3.93, 13.47], [-3.47, 5.56, 13.86], [-1.73, 7.72, 14.92], [-3.47, 6.58, 15.6], [-1.73, 5.45, 16.27], [-3.47, 7.61, 17.33], [-3.47, 9.24, 17.73], [-3.47, 4.88, 18.26], [-1.73, 6.32, 19.01], [-3.46, 6.63, 19.53], [-3.48, 8.23, 20.01], [-3.42, 5.81, 20.98], [-5.07, 4.79, 21.7], [-2.88, 7.76, 23.31], [-1.41, 5.55, 23.21], [-1.63, 6.71, 24.27], [-3.26, 6.05, 25.09], [0.0, 5.67, 6.68], [1.74, 5.91, 7.33], [-3.46, 2.84, 7.81], [1.74, 4.99, 8.73], [-3.47, 3.94, 9.49], [-5.2, 2.8, 10.19], [0.0, 4.98, 11.23], [0.0, 6.6, 11.64], [-3.47, 2.22, 12.18], [-5.2, 3.66, 12.93], [-3.47, 3.93, 13.47], [-0.0, 5.56, 13.86], [-3.47, 3.1, 14.92], [0.0, 6.58, 15.6], [1.73, 5.45, 16.27], [-5.2, 2.99, 17.33], [-5.2, 4.62, 17.73], [0.0, 4.88, 18.26], [1.73, 6.32, 19.01], [0.0, 6.6, 19.54], [-5.24, 3.59, 20.01], [0.01, 5.73, 20.94], [-1.72, 4.59, 21.52], [-3.45, 3.56, 22.16], [1.52, 5.77, 23.3], [-3.68, 2.74, 23.6], [-5.4, 3.19, 23.97], [-6.94, 5.67, 6.68], [-5.2, 5.91, 7.33], [-5.2, 7.46, 7.81], [-5.2, 4.99, 8.73], [3.47, 3.94, 9.49], [1.74, 2.8, 10.19], [-6.94, 4.98, 11.23], [1.74, 1.97, 11.64], [-5.2, 6.85, 12.18], [1.73, 3.66, 12.93], [3.47, 3.93, 13.47], [-6.94, 5.56, 13.86], [3.47, 3.1, 14.92], [1.73, 1.96, 15.6], [-5.2, 5.45, 16.27], [1.73, 2.99, 17.33], [1.73, 4.62, 17.73], [-6.94, 4.88, 18.26], [-5.2, 6.32, 19.01], [1.73, 1.87, 19.61], [1.76, 3.48, 20.03], [-6.95, 5.61, 21.05], [5.08, 4.67, 21.82], [3.34, 3.75, 22.68], [-5.18, 5.93, 23.38], [-4.58, 7.39, 23.83], [0.74, 3.28, 24.99], [-1.73, 1.05, 6.68], [0.0, 1.29, 7.33], [0.0, 2.84, 7.81], [0.0, 0.37, 8.73], [-0.0, 3.94, 9.49], [-1.73, 2.8, 10.19], [3.47, 4.98, 11.23], [-1.73, 1.97, 11.64], [0.0, 2.22, 12.18], [-1.73, 3.66, 12.93], [0.0, 3.93, 13.47], [-1.73, 0.94, 13.86], [0.0, 3.1, 14.92], [-1.73, 1.96, 15.6], [0.0, 0.83, 16.27], [-1.73, 2.99, 17.33], [-1.73, 4.62, 17.73], [3.47, 4.88, 18.26], [-0.0, 1.7, 19.01], [-1.74, 1.94, 19.53], [-1.73, 3.58, 19.84], [-1.75, 1.16, 20.99], [1.67, 4.54, 21.75], [-0.07, 3.48, 22.3], [-0.18, 1.14, 23.52], [-0.41, 2.73, 23.77], [-2.06, 3.07, 24.33], [1.56, 5.35, 44.52], [-0.71, 1.27, 42.57], [2.27, 2.77, 43.81], [-1.06, 2.64, 43.29], [2.03, 4.36, 43.44], [0.79, 0.84, 42.72], [-0.86, 7.02, 42.65], [-6.42, 6.13, 42.88], [1.08, 4.27, 42.05], [-6.05, 6.45, 41.31], [1.33, 4.66, 40.54], [-0.9, 1.68, 40.66], [1.06, 6.25, 40.25], [-1.13, 3.3, 40.11], [2.77, 4.29, 39.93], [0.31, 3.79, 39.62], [-0.11, 7.18, 39.69], [-6.43, 5.75, 38.84], [-5.17, 2.85, 38.12], [-6.27, 6.0, 37.25], [1.0, 5.27, 37.15], [2.14, 2.94, 36.93], [0.72, 6.82, 36.81], [-0.5, 3.2, 36.71], [-7.4, 5.16, 36.47], [0.94, 3.86, 36.38], [-0.21, 7.01, 35.51], [1.05, 4.11, 34.79], [-0.06, 7.26, 33.92], [2.01, 1.91, 33.82], [-1.18, 1.9, 33.6], [1.73, 3.46, 33.48], [-3.82, 2.15, 33.38], [-1.18, 6.43, 33.14], [-6.72, 5.13, 33.05], [0.8, 3.66, 32.18], [-6.61, 5.38, 31.46], [0.97, 3.89, 30.59], [-5.61, 3.17, 30.63], [0.74, 5.47, 30.33], [-1.6, 2.4, 30.16], [2.4, 3.41, 30.03], [-0.18, 3.09, 29.81], [-0.46, 6.41, 29.82], [-6.77, 4.78, 28.84], [-0.31, 6.73, 28.25], [-6.64, 5.16, 27.27], [0.67, 4.5, 27.32], [1.73, 2.12, 27.16], [0.28, 6.02, 26.93], [-0.9, 2.42, 26.85], [-3.54, 2.12, 26.45], [0.57, 3.07, 26.59], [-0.79, 6.1, 25.75], [-2.77, 7.66, 44.52], [-5.05, 3.58, 42.57], [-2.07, 5.08, 43.81], [-5.4, 4.95, 43.29], [-2.31, 6.67, 43.44], [-3.55, 3.15, 42.72], [3.48, 4.71, 42.65], [-2.08, 3.82, 42.88], [-3.26, 6.58, 42.05], [-1.72, 4.14, 41.31], [-3.01, 6.97, 40.54], [-5.24, 3.99, 40.66], [-3.28, 8.56, 40.25], [-5.47, 5.61, 40.11], [-1.56, 6.61, 39.93], [-4.02, 6.1, 39.62], [4.23, 4.87, 39.69], [-2.09, 3.44, 38.84], [-0.83, 0.54, 38.12], [-1.94, 3.69, 37.25], [-3.34, 7.58, 37.15], [-2.19, 5.25, 36.93], [5.05, 4.5, 36.81], [-4.84, 5.51, 36.71], [-3.06, 2.85, 36.47], [-3.4, 6.17, 36.38], [4.12, 4.7, 35.51], [-3.29, 6.42, 34.79], [4.28, 4.95, 33.92], [-2.32, 4.22, 33.82], [-5.52, 4.21, 33.6], [-2.61, 5.77, 33.48], [-8.16, 4.46, 33.38], [3.16, 4.12, 33.14], [-2.39, 2.82, 33.05], [-3.54, 5.97, 32.18], [-2.27, 3.07, 31.46], [-3.37, 6.23, 30.59], [-1.29, 0.86, 30.5], [-3.64, 7.79, 30.26], [-5.89, 4.69, 30.19], [-1.91, 5.74, 30.09], [-4.48, 5.36, 29.83], [3.84, 4.09, 29.69], [-2.57, 2.54, 28.88], [3.95, 4.41, 28.1], [-2.38, 2.87, 27.31], [-3.66, 6.82, 27.5], [-2.59, 4.46, 27.11], [-4.01, 8.27, 26.85], [-5.18, 4.86, 26.63], [-7.78, 4.35, 26.46], [-3.68, 5.51, 26.56], [3.77, 3.5, 25.49]], "relaxed_positions_A": [[-3.47, 5.67, 6.68], [-1.73, 5.91, 7.33], [-1.73, 7.46, 7.81], [-1.73, 4.99, 8.73], [-6.94, 3.94, 9.49], [-3.47, 7.42, 10.19], [-3.47, 4.98, 11.23], [-3.47, 6.6, 11.64], [-1.73, 6.85, 12.18], [-3.47, 8.28, 12.93], [-6.94, 3.93, 13.47], [-3.47, 5.56, 13.86], [-1.73, 7.72, 14.92], [-3.47, 6.58, 15.6], [-1.73, 5.45, 16.27], [-3.47, 7.61, 17.33], [-3.47, 9.24, 17.73], [-3.47, 4.88, 18.26], [-1.73, 6.32, 19.01], [-3.46, 6.63, 19.53], [-3.49, 8.23, 20.02], [-3.42, 5.8, 20.99], [-5.07, 4.79, 21.71], [-2.89, 7.76, 23.31], [-1.42, 5.54, 23.21], [-1.63, 6.71, 24.26], [-3.26, 6.04, 25.09], [0.0, 5.67, 6.68], [1.74, 5.91, 7.33], [-3.46, 2.84, 7.81], [1.74, 4.99, 8.73], [-3.47, 3.94, 9.49], [-5.2, 2.8, 10.19], [0.0, 4.98, 11.23], [0.0, 6.6, 11.64], [-3.47, 2.22, 12.18], [-5.2, 3.66, 12.93], [-3.47, 3.93, 13.47], [0.0, 5.56, 13.86], [-3.47, 3.1, 14.92], [0.0, 6.58, 15.6], [1.73, 5.45, 16.27], [-5.2, 2.99, 17.33], [-5.2, 4.62, 17.73], [0.0, 4.88, 18.26], [1.73, 6.32, 19.01], [0.0, 6.61, 19.54], [-5.24, 3.59, 20.01], [0.01, 5.72, 20.94], [-1.72, 4.58, 21.51], [-3.45, 3.55, 22.15], [1.52, 5.76, 23.3], [-3.68, 2.73, 23.59], [-5.39, 3.19, 23.93], [-6.94, 5.67, 6.68], [-5.2, 5.91, 7.33], [-5.2, 7.46, 7.81], [-5.2, 4.99, 8.73], [3.47, 3.94, 9.49], [1.74, 2.8, 10.19], [-6.94, 4.98, 11.23], [1.74, 1.97, 11.64], [-5.2, 6.85, 12.18], [1.73, 3.66, 12.93], [3.47, 3.93, 13.47], [-6.94, 5.56, 13.86], [3.47, 3.1, 14.92], [1.73, 1.96, 15.6], [-5.2, 5.45, 16.27], [1.73, 2.99, 17.33], [1.73, 4.62, 17.73], [-6.94, 4.88, 18.26], [-5.2, 6.32, 19.01], [1.73, 1.88, 19.61], [1.75, 3.49, 20.02], [-6.95, 5.61, 21.05], [5.07, 4.67, 21.82], [3.34, 3.75, 22.68], [-5.19, 5.92, 23.39], [-4.59, 7.39, 23.84], [0.74, 3.29, 24.99], [-1.73, 1.05, 6.68], [0.0, 1.29, 7.33], [0.0, 2.84, 7.81], [0.0, 0.37, 8.73], [-0.0, 3.94, 9.49], [-1.73, 2.8, 10.19], [3.47, 4.98, 11.23], [-1.73, 1.97, 11.64], [0.0, 2.22, 12.18], [-1.73, 3.66, 12.93], [0.0, 3.93, 13.47], [-1.73, 0.94, 13.86], [0.0, 3.1, 14.92], [-1.73, 1.96, 15.6], [0.0, 0.83, 16.27], [-1.73, 2.99, 17.33], [-1.73, 4.62, 17.73], [3.47, 4.88, 18.26], [0.0, 1.7, 19.01], [-1.74, 1.95, 19.53], [-1.73, 3.59, 19.84], [-1.75, 1.16, 20.99], [1.67, 4.54, 21.75], [-0.08, 3.47, 22.3], [-0.18, 1.13, 23.52], [-0.41, 2.73, 23.77], [-2.06, 3.07, 24.33], [1.57, 5.35, 44.52], [-0.71, 1.27, 42.57], [2.27, 2.77, 43.81], [-1.06, 2.64, 43.29], [2.03, 4.36, 43.44], [0.79, 0.84, 42.72], [-0.86, 7.02, 42.65], [-6.42, 6.13, 42.87], [1.08, 4.28, 42.05], [-6.05, 6.45, 41.31], [1.33, 4.66, 40.53], [-0.9, 1.68, 40.65], [1.06, 6.25, 40.25], [-1.13, 3.3, 40.1], [2.78, 4.3, 39.92], [0.32, 3.79, 39.62], [-0.1, 7.18, 39.69], [-6.43, 5.75, 38.83], [-5.16, 2.85, 38.11], [-6.27, 6.0, 37.24], [1.0, 5.27, 37.14], [2.15, 2.94, 36.93], [0.72, 6.82, 36.81], [-0.5, 3.2, 36.7], [-7.39, 5.17, 36.46], [0.94, 3.86, 36.38], [-0.21, 7.02, 35.51], [1.05, 4.12, 34.78], [-0.05, 7.27, 33.92], [2.02, 1.92, 33.81], [-1.18, 1.9, 33.6], [1.73, 3.46, 33.48], [-3.82, 2.16, 33.38], [-1.18, 6.43, 33.13], [-6.72, 5.13, 33.05], [0.8, 3.66, 32.18], [-6.61, 5.38, 31.46], [0.97, 3.9, 30.58], [-5.61, 3.17, 30.64], [0.74, 5.47, 30.33], [-1.6, 2.4, 30.16], [2.41, 3.41, 30.03], [-0.18, 3.08, 29.81], [-0.46, 6.41, 29.81], [-6.78, 4.78, 28.84], [-0.3, 6.75, 28.25], [-6.64, 5.16, 27.27], [0.66, 4.51, 27.33], [1.73, 2.13, 27.16], [0.28, 6.02, 26.92], [-0.9, 2.42, 26.85], [-3.54, 2.12, 26.46], [0.57, 3.08, 26.59], [-0.79, 6.12, 25.75], [-2.77, 7.66, 44.52], [-5.05, 3.58, 42.57], [-2.06, 5.08, 43.81], [-5.39, 4.95, 43.29], [-2.31, 6.67, 43.44], [-3.55, 3.15, 42.72], [3.48, 4.71, 42.65], [-2.08, 3.82, 42.87], [-3.26, 6.59, 42.05], [-1.71, 4.14, 41.31], [-3.0, 6.97, 40.53], [-5.23, 3.99, 40.65], [-3.27, 8.56, 40.25], [-5.46, 5.61, 40.1], [-1.56, 6.61, 39.92], [-4.02, 6.1, 39.62], [4.23, 4.87, 39.69], [-2.09, 3.44, 38.83], [-0.83, 0.54, 38.11], [-1.93, 3.69, 37.24], [-3.33, 7.58, 37.14], [-2.19, 5.25, 36.93], [5.06, 4.51, 36.81], [-4.83, 5.51, 36.7], [-3.06, 2.86, 36.46], [-3.39, 6.17, 36.38], [4.13, 4.7, 35.51], [-3.28, 6.43, 34.78], [4.28, 4.96, 33.92], [-2.32, 4.23, 33.81], [-5.51, 4.21, 33.6], [-2.6, 5.77, 33.48], [-8.16, 4.47, 33.38], [3.16, 4.12, 33.13], [-2.38, 2.82, 33.05], [-3.53, 5.97, 32.18], [-2.27, 3.07, 31.46], [-3.36, 6.23, 30.58], [-1.29, 0.86, 30.51], [-3.63, 7.79, 30.26], [-5.89, 4.69, 30.18], [-1.91, 5.74, 30.09], [-4.47, 5.35, 29.83], [3.84, 4.09, 29.69], [-2.57, 2.54, 28.88], [3.96, 4.42, 28.1], [-2.38, 2.88, 27.31], [-3.66, 6.82, 27.5], [-2.59, 4.46, 27.12], [-4.0, 8.28, 26.85], [-5.17, 4.86, 26.64], [-7.78, 4.35, 26.46], [-3.67, 5.51, 26.56], [3.77, 3.51, 25.5]], "largest_force_eV_per_A": 0.072}, "notes_on_the_results": {"warnings": ["The slab of SiO₂ carries a field, by which its levels are put 1.16 eV higher at the interface than in its middle. The values are less sure for that.", "Alone, the slab of SiO₂ has states deep in its gap, as a face that isn't fully reconstructed does. Its bare levels, the dipole and the work may therefore be far from a real surface's, and so may the line-up where the crystals hardly bond.", "The joined cell has rearranged, moving an atom of O in MgV₂O₆ by 1.7 Å, and another search could end elsewhere.", "The crystals have begun to react or mix, and the values include that. These atoms have lost at least half of their shortest bonds to their own crystal, and are bonded to the other: 1 O of MgV₂O₆ (from V to Si).", "Alone, the slab of SiO₂ has rearranged, moving an atom of O by 1.9 Å. Its bare levels are that slab's, and the work is measured against it.", "The joined cell is the search's own, and wasn't started again from the lower bare film, so it may not be the lowest. A lower one would have a higher work, and could have another line-up and dipole.", "The comparison with measurements had each search's own bare slabs and joined cell, so it doesn't test a work that is found this way."]}, "run_times": ["structure search with the learned potential PET-MAD and D3 (216 atoms): 837 s on 16 vCPUs (AMD EPYC).", "r²SCAN+rVV10 potentials and edges of a bulk crystal in our DFT code, 2 runs (9 atoms): 6 to 8 s each on 16 vCPUs (AMD EPYC).", "HSE06 band edges of a bulk crystal in our DFT code, 2 runs (9 atoms): 11 to 16 s each on 16 vCPUs (AMD EPYC, Intel Xeon).", "r²SCAN+rVV10 relaxation of a slab in our DFT code, 3 runs (108 to 216 atoms): 93 to 474 s each on 16 vCPUs (AMD EPYC, Intel Xeon).", "r²SCAN+rVV10 single point of a slab in our DFT code, 3 runs (108 to 216 atoms): 34 to 287 s each on 16 vCPUs (AMD EPYC).", "r²SCAN+rVV10 relaxation of the film that starts from the table's slab in our DFT code (108 atoms): 585 s on 16 vCPUs (Intel Xeon).", "r²SCAN+rVV10 single point of the film that starts from the table's slab in our DFT code (108 atoms): 64 s on 16 vCPUs (Intel Xeon).", "HSE06 band edges of MgV₂O₆, at listed points and over the zone, in our DFT code (9 atoms): 16 s on 16 vCPUs (AMD EPYC).", "HSE06 band edges of SiO₂, at listed points and over the zone, in our DFT code (9 atoms): 8 s on 16 vCPUs (AMD EPYC)."]}